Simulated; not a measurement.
{"series": "Thermal ALD on NiSi(111) from Ni(CH2CHCH2)2", "what_changes": "the co-reactant", "about": "These values are gathered from the members' own records, and the series may have further members that aren't given here. A pair of members is compared in the methods that have both. The methods disagree on it if two put it in opposite orders, each by more than any stated margin, and it's otherwise too close to tell if one is within that margin. Signs are counted likewise. A percentage is null where the mean size is within the margin. Agreement between methods doesn't show that they're right.", "quantities": [{"quantity": "the width of the film's window of self-limited growth up to 400 °C, in K (25 for each temperature in it)", "methods_and_checks": ["Our own mean-field simulations of thermal ALD on one face of the film, every 25 °C from 50 to 650 °C, with rate constants from plane-wave DFT: rev-vdW-DF2's structures and vibrations, and each functional's single points. Doses are 10 Pa of the precursor for 2 s and 100 Pa of each co-reactant for 10 s. optB88-vdW is close kin to rev-vdW-DF2, and RPBE has no dispersion, which can give a molecule a false barrier to landing. The model has only the film's own surface and buries free carbon only where a quantity says so, so it can miss the decomposition that ends a real window. It assumes that by-products never return, so that an uphill cycle can run, that a dose of Si or B limits itself, and that just one layer of a compound film can react in a cycle, and mixes freely. It also assumes that H and a co-reactant's own species don't crowd the precursor's, though in DFT's layers they do. Many windows rest on that, so a note gives rev-vdW-DF2's value with shared crowding where it differs. Each cycle has its own list of steps, whose choice can change a carbon-bearing precursor's growth hundreds of times, and decide whether there is any. A full layer can jam, since a step's products need their whole size in it, which can give a false lack of growth. Growth can be very sensitive to those sizes: making one residue 7% smaller cut one cycle's a hundredfold, and giving fragments that differ only in H their own sizes, in place of one, moved some onsets by over 200 K, in several functionals alike. Growth counts as the film's where it's near its composition, the precursor doesn't go on depositing with its residues, and no one foreign solid stays favoured, with over one atom a nm² of its foreign elements on the face, through all the doses (in unlimited growth, the precursor's) of the last cycle, or of most of the last ones where they swing. One usually is after some dose, so a real film may be impure. Growth doesn't count as self-limited where a longer dose of the precursor, or of a co-reactant with Al or Zn, was found to raise the deposit steeply, to several layers. All four functionals put every checked deposition from a halide, a carbonyl or RuO4 too far uphill, by about half of its enthalpy's mean size, so a lack of growth, or etching, may be false even where they agree. This model missed our pass mark against published processes (70% of each outcome right, and temperatures within 50 K, better than guessing their median and 75% in order). So did an earlier version, whose cases guided its changes. It ran at its own doses, on flat faces, and is fitted to no case, but wasn't built blind to any. Growth counted, self-limited or not, at any temperature that the paper tried, unless one foreign solid stayed favoured. The figures are rev-vdW-DF2's. Its new cases are too few for a pass. Of 6 processes that grew the metal, it grew it in 3, but all of those are just old cases with one more dose. In 6 that grew an oxide or a nitride, it grew no metal, but nothing else either. For 7 precursors, its temperatures of decomposition were a mean 219 K from the published ones (42% of the absolute temperature; +162 K with its sign), or 120 K (23%; +40 K) if their carbon can become graphite, against 85 K for guessing their median. Many of the published ones are only upper bounds, and one is disputed. On the old cases, which are no test of the changes, it grew the metal in 19 of the 24 that did (RPBE in 4, and rev-vdW-DF2 in 2 if every adsorbate crowds every other), and wrongly in 3 of the 11 that didn't. It was off by 78 K (16%; +58 K) in 18 lowest reported temperatures of growth, against 47 K for guessing, and by 267 K (50%; +255 K) in 8 of decomposition, or 126 K (24%; +37 K) with graphite, against 86 K. Temperatures outside 50 to 650 °C count as those ends, and without graphite 9 of the 15 precursors didn't decompose below 650 °C. Most of the processes that grew the metal burn the ligands of Ru, Rh or Ir, and none confirms the model's growth from a chloride, or of a silicide or an aluminide. The model also missed our pass mark on published processes for Co, Cu, Ni, Pt, W and four nitrides, with no silicide or aluminide among them. They were listed beforehand, but the model was then changed after runs on closely related cycles, and a few weren't calculated. In rev-vdW-DF2 it grew the metal in 13 of 15 that did (7 if every adsorbate crowds every other, and 4 in RPBE), though two of those were only a Cu precursor's own decomposition. The count stayed at 13 until more of nitrogen's steps were added, which made it 14, but that came after these results had been seen, so the gain is no test. It grew the metal in just 2 of 12 more that had been set aside as poorer tests. It grew a conducting nitride in 2 of 10 that did, and only from 450 °C. Of 28 that gave an oxide, another nitride or nothing, it wrongly grew the conductor in 11 (4 with that crowding), and nothing in 14. With O₂ or O₃ as the only co-reactant, all 12 processes of Co, Cu, Ni and W really gave oxides, but it gave the metal in 7. It was off by a mean 122 K (23% of the absolute temperature; +89 K with its sign) in 11 lowest reported temperatures of growth, most of all on the nitrides, against 79 K for guessing their median. In 11 temperatures of decomposition, many only bounds and none on Cu or Ni, it was off by 264 K (51%; +264 K), or 135 K (26%; +84 K) with graphite, against 66 K. Those figures count as 650 °C the 2 that didn't grow below that, and the 7 that didn't decompose (1 with graphite)."], "members": [{"member": "Si2Cl6 and then H2", "note": "Any metal from the precursor by itself grows at this compound face's rates, though it would soon cover the face, so such growth may be false. The precursor's carbon has no sink in the model's main runs, so any that stays shuts the face, and limits the growth by assumption. A lack of deposition by the precursor alone, or a window's upper end, is therefore no sign that it's stable. In the other limit, if its carbon can also become graphite with no barrier, which may be too easy, the precursor alone first goes on depositing at 325 °C in rev-vdW-DF2. Only bare C atoms and chains become graphite, so any other fragments can jam the face, and delay that by over 100 K. At 275 °C in RPBE, where no growth is given, Ni starts to deposit within 200 more cycles, though perhaps not as the pure film. A functional was run so long at one temperature at most, so growth may start late at others too.", "rev-vdW-DF2": 0.0, "r²SCAN+rVV10": 0.0, "optB88-vdW": 0.0, "RPBE": 0.0}, {"member": "Si2H6", "note": "Any metal from the precursor by itself grows at this compound face's rates, though it would soon cover the face, so such growth may be false. The precursor's carbon has no sink in the model's main runs, so any that stays shuts the face, and limits the growth by assumption. A lack of deposition by the precursor alone, or a window's upper end, is therefore no sign that it's stable. In the other limit, if its carbon can also become graphite with no barrier, which may be too easy, the precursor alone first goes on depositing at 325 °C in rev-vdW-DF2. Only bare C atoms and chains become graphite, so any other fragments can jam the face, and delay that by over 100 K. Growth counts as self-limited at 350 to 375 °C in rev-vdW-DF2; 350 °C in r²SCAN+rVV10, but may not be saturated, since at up to 100 K less the deposit rises steeply with a longer dose. In rev-vdW-DF2 at 375 to 400 °C a dose converts or removes nearly all of the main solid in the one layer within reach, so with a deeper reach it might go on.", "rev-vdW-DF2": 0.0, "r²SCAN+rVV10": 0.0, "optB88-vdW": 0.0, "RPBE": 0.0}, {"member": "Si3H8", "note": "Any metal from the precursor by itself grows at this compound face's rates, though it would soon cover the face, so such growth may be false. The precursor's carbon has no sink in the model's main runs, so any that stays shuts the face, and limits the growth by assumption. A lack of deposition by the precursor alone, or a window's upper end, is therefore no sign that it's stable. In the other limit, if its carbon can also become graphite with no barrier, which may be too easy, the precursor alone first goes on depositing at 325 °C in rev-vdW-DF2. Only bare C atoms and chains become graphite, so any other fragments can jam the face, and delay that by over 100 K. Growth counts as self-limited at 350 to 375 °C in rev-vdW-DF2; 350 °C in r²SCAN+rVV10, but may not be saturated, since at up to 100 K less the deposit rises steeply with a longer dose. In rev-vdW-DF2 at 375 to 400 °C a dose converts or removes nearly all of the main solid in the one layer within reach, so with a deeper reach it might go on.", "rev-vdW-DF2": 0.0, "r²SCAN+rVV10": 0.0, "optB88-vdW": 0.0, "RPBE": 0.0}, {"member": "SiCl4 and then H2", "note": "Any metal from the precursor by itself grows at this compound face's rates, though it would soon cover the face, so such growth may be false. The precursor's carbon has no sink in the model's main runs, so any that stays shuts the face, and limits the growth by assumption. A lack of deposition by the precursor alone, or a window's upper end, is therefore no sign that it's stable. In the other limit, if its carbon can also become graphite with no barrier, which may be too easy, the precursor alone first goes on depositing at 325 °C in rev-vdW-DF2. Only bare C atoms and chains become graphite, so any other fragments can jam the face, and delay that by over 100 K. At 275 °C in RPBE, where no growth is given, Ni starts to deposit within 200 more cycles, though perhaps not as the pure film. A functional was run so long at one temperature at most, so growth may start late at others too.", "rev-vdW-DF2": 0.0, "r²SCAN+rVV10": 0.0, "optB88-vdW": 0.0, "RPBE": 0.0}, {"member": "SiH2Cl2", "note": "Any metal from the precursor by itself grows at this compound face's rates, though it would soon cover the face, so such growth may be false. The precursor's carbon has no sink in the model's main runs, so any that stays shuts the face, and limits the growth by assumption. A lack of deposition by the precursor alone, or a window's upper end, is therefore no sign that it's stable. In the other limit, if its carbon can also become graphite with no barrier, which may be too easy, the precursor alone first goes on depositing at 325 °C in rev-vdW-DF2. Only bare C atoms and chains become graphite, so any other fragments can jam the face, and delay that by over 100 K.", "rev-vdW-DF2": 0.0, "r²SCAN+rVV10": 0.0, "optB88-vdW": 0.0, "RPBE": 0.0}, {"member": "SiH2I2", "note": "With shared crowding, 50 K. Any metal from the precursor by itself grows at this compound face's rates, though it would soon cover the face, so such growth may be false. The precursor's carbon has no sink in the model's main runs, so any that stays shuts the face, and limits the growth by assumption. A lack of deposition by the precursor alone, or a window's upper end, is therefore no sign that it's stable. In the other limit, if its carbon can also become graphite with no barrier, which may be too easy, the precursor alone first goes on depositing at 325 °C in rev-vdW-DF2. Only bare C atoms and chains become graphite, so any other fragments can jam the face, and delay that by over 100 K. In rev-vdW-DF2 at 250 to 400 °C a dose converts or removes nearly all of the main solid in the one layer within reach, so with a deeper reach it might go on.", "rev-vdW-DF2": 0.0, "r²SCAN+rVV10": 0.0, "optB88-vdW": 0.0, "RPBE": 0.0}, {"member": "SiH3CH3", "note": "Any metal from the precursor by itself grows at this compound face's rates, though it would soon cover the face, so such growth may be false. The precursor's carbon has no sink in the model's main runs, so any that stays shuts the face, and limits the growth by assumption. A lack of deposition by the precursor alone, or a window's upper end, is therefore no sign that it's stable. In the other limit, if its carbon can also become graphite with no barrier, which may be too easy, the precursor alone first goes on depositing at 325 °C in rev-vdW-DF2. Only bare C atoms and chains become graphite, so any other fragments can jam the face, and delay that by over 100 K. Growth counts as self-limited at 325 to 375 °C in optB88-vdW, though it's unlimited at a lower temperature. Only thresholds tell the two apart, so it may still rise in step with the dose. In rev-vdW-DF2 at 350 to 400 °C a dose converts or removes nearly all of the main solid in the one layer within reach, so with a deeper reach it might go on.", "rev-vdW-DF2": 0.0, "r²SCAN+rVV10": 0.0, "optB88-vdW": 0.0, "RPBE": 0.0}, {"member": "SiH3Cl", "note": "Any metal from the precursor by itself grows at this compound face's rates, though it would soon cover the face, so such growth may be false. The precursor's carbon has no sink in the model's main runs, so any that stays shuts the face, and limits the growth by assumption. A lack of deposition by the precursor alone, or a window's upper end, is therefore no sign that it's stable. In the other limit, if its carbon can also become graphite with no barrier, which may be too easy, the precursor alone first goes on depositing at 325 °C in rev-vdW-DF2. Only bare C atoms and chains become graphite, so any other fragments can jam the face, and delay that by over 100 K.", "rev-vdW-DF2": 0.0, "r²SCAN+rVV10": 0.0, "optB88-vdW": 0.0, "RPBE": 0.0}, {"member": "SiH3N(CH3)2", "note": "Any metal from the precursor by itself grows at this compound face's rates, though it would soon cover the face, so such growth may be false. The precursor's carbon has no sink in the model's main runs, so any that stays shuts the face, and limits the growth by assumption. A lack of deposition by the precursor alone, or a window's upper end, is therefore no sign that it's stable. In the other limit, if its carbon can also become graphite with no barrier, which may be too easy, the precursor alone first goes on depositing at 325 °C in rev-vdW-DF2. Only bare C atoms and chains become graphite, so any other fragments can jam the face, and delay that by over 100 K. Growth counts as self-limited at 350 to 375 °C in rev-vdW-DF2; 350 °C in r²SCAN+rVV10, but may not be saturated, since at up to 100 K less the deposit rises steeply with a longer dose. In rev-vdW-DF2 at 375 to 400 °C a dose converts or removes nearly all of the main solid in the one layer within reach, so with a deeper reach it might go on.", "rev-vdW-DF2": 0.0, "r²SCAN+rVV10": 0.0, "optB88-vdW": 0.0, "RPBE": 0.0}, {"member": "SiH4", "note": "Any metal from the precursor by itself grows at this compound face's rates, though it would soon cover the face, so such growth may be false. The precursor's carbon has no sink in the model's main runs, so any that stays shuts the face, and limits the growth by assumption. A lack of deposition by the precursor alone, or a window's upper end, is therefore no sign that it's stable. In the other limit, if its carbon can also become graphite with no barrier, which may be too easy, the precursor alone first goes on depositing at 325 °C in rev-vdW-DF2. Only bare C atoms and chains become graphite, so any other fragments can jam the face, and delay that by over 100 K. Growth counts as self-limited at 350 to 375 °C in rev-vdW-DF2; 350 °C in r²SCAN+rVV10, but may not be saturated, since at up to 100 K less the deposit rises steeply with a longer dose. In rev-vdW-DF2 at 375 to 400 °C a dose converts or removes nearly all of the main solid in the one layer within reach, so with a deeper reach it might go on.", "rev-vdW-DF2": 0.0, "r²SCAN+rVV10": 0.0, "optB88-vdW": 0.0, "RPBE": 0.0}, {"member": "SiH4 and then H2", "note": "Any metal from the precursor by itself grows at this compound face's rates, though it would soon cover the face, so such growth may be false. The precursor's carbon has no sink in the model's main runs, so any that stays shuts the face, and limits the growth by assumption. A lack of deposition by the precursor alone, or a window's upper end, is therefore no sign that it's stable. In the other limit, if its carbon can also become graphite with no barrier, which may be too easy, the precursor alone first goes on depositing at 325 °C in rev-vdW-DF2. Only bare C atoms and chains become graphite, so any other fragments can jam the face, and delay that by over 100 K. Growth counts as self-limited at 350 to 375 °C in rev-vdW-DF2; 350 °C in r²SCAN+rVV10, but may not be saturated, since at up to 100 K less the deposit rises steeply with a longer dose. In rev-vdW-DF2 at 375 to 400 °C a dose converts or removes nearly all of the main solid in the one layer within reach, so with a deeper reach it might go on.", "rev-vdW-DF2": 0.0, "r²SCAN+rVV10": 0.0, "optB88-vdW": 0.0, "RPBE": 0.0}, {"member": "SiHCl3 and then H2", "note": "Any metal from the precursor by itself grows at this compound face's rates, though it would soon cover the face, so such growth may be false. The precursor's carbon has no sink in the model's main runs, so any that stays shuts the face, and limits the growth by assumption. A lack of deposition by the precursor alone, or a window's upper end, is therefore no sign that it's stable. In the other limit, if its carbon can also become graphite with no barrier, which may be too easy, the precursor alone first goes on depositing at 325 °C in rev-vdW-DF2. Only bare C atoms and chains become graphite, so any other fragments can jam the face, and delay that by over 100 K. At 275 °C in RPBE, where no growth is given, Ni starts to deposit within 200 more cycles, though perhaps not as the pure film. A functional was run so long at one temperature at most, so growth may start late at others too.", "rev-vdW-DF2": 0.0, "r²SCAN+rVV10": 0.0, "optB88-vdW": 0.0, "RPBE": 0.0}], "agreement": {"margin": 25.0, "all methods but RPBE": {"on_each_member's_sign": {"agree": 0, "disagree": 0, "too_close_to_tell": 12}, "on_each_pair's_order": {"agree": 0, "disagree": 0, "too_close_to_tell": 66}}, "all methods": {"on_each_member's_sign": {"agree": 0, "disagree": 0, "too_close_to_tell": 12}, "on_each_pair's_order": {"agree": 0, "disagree": 0, "too_close_to_tell": 66}}, "r²SCAN+rVV10 against rev-vdW-DF2": {"on_each_member's_sign": {"agree": 0, "disagree": 0, "too_close_to_tell": 12}, "on_each_pair's_order": {"agree": 0, "disagree": 0, "too_close_to_tell": 66}, "mean_difference": 0.0, "mean_absolute_difference_as_percent_of_the_mean_size": null, "mean_absolute_difference_in_changes_between_members_as_percent_of_their_mean_size": null}, "optB88-vdW against rev-vdW-DF2": {"on_each_member's_sign": {"agree": 0, "disagree": 0, "too_close_to_tell": 12}, "on_each_pair's_order": {"agree": 0, "disagree": 0, "too_close_to_tell": 66}, "mean_difference": 0.0, "mean_absolute_difference_as_percent_of_the_mean_size": null, "mean_absolute_difference_in_changes_between_members_as_percent_of_their_mean_size": null}, "RPBE against rev-vdW-DF2": {"on_each_member's_sign": {"agree": 0, "disagree": 0, "too_close_to_tell": 12}, "on_each_pair's_order": {"agree": 0, "disagree": 0, "too_close_to_tell": 66}, "mean_difference": 0.0, "mean_absolute_difference_as_percent_of_the_mean_size": null, "mean_absolute_difference_in_changes_between_members_as_percent_of_their_mean_size": null}}}]}